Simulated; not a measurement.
{"property": "capture of carriers at a defect's level", "host": "bixbyite In₂O₃", "formula": "In2O3", "space_group": "Ia-3", "defect": "Ti on a site of In next to a vacancy of In", "symbol": "Ti_In–v_In", "level": "(0/-1)", "method": "Every value is calculated by DFT, and not measured, in a plane-wave PAW program. The cell has 160 sites, on r²SCAN's lattice. Each charge's start came from a search of many sites, shapes and spins in r²SCAN and HSE06, on an earlier build. HSE06 relaxed those starts. To find two states that a downhill path joins, one charge's structure is then given the other charge and relaxed. There is no spin–orbit coupling, dispersion term, vibrational entropy or narrowing of the gap by vibrations.", "no_result_in_HSE06": "When the lowest Ti_In–v_In(0) was given an electron, a carrier stayed spread over the cell as it relaxed. When the lowest Ti_In–v_In(-1) was given a hole, it relaxed to a state 2.23 eV above the lowest Ti_In–v_In(0). No two localised states with their level in the gap were obtained. So it has no curves, which doesn't show that the real defect lacks this level.", "run_times": ["HSE06 relaxation and search for lower electronic states in the DFT code, 4 runs (159 atoms): 26 to 91 s each on one H100."]}